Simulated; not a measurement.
{"series": "Local modes of Be on a site of Si paired with another defect, in 4H-SiC", "what_changes": "the partner, with the pair's charge", "about": "These values are gathered from the members' own records, and the series may have further members that aren't given here. A pair of members is compared in the methods that have both. The methods disagree on it if two put it in opposite orders, each by more than any stated margin, and it's otherwise too close to tell if one is within that margin. Signs are counted likewise. A percentage is null where the mean size is within the margin. Agreement between methods doesn't show that they're right.", "quantities": [{"quantity": "the harmonic wavenumber of the highest local vibrational mode of the defect's light atoms and their neighbours, in cm⁻¹", "methods_and_checks": ["Plane-wave PAW DFT in VASP, by finite displacements, in cells of 64 to 224 sites. Each method relaxes the defect itself, on one fixed lattice. A mode counts as local only outside the host's phonon bands, so a defect with none may still vibrate faster than one whose mode lies in a gap between them. Another method's value is for the mode that is highest in r²SCAN, though it may not be that method's own highest. It's r²SCAN's value times their ratio, which may be from a smaller cell or fewer k-points. A small v is a vacancy. For modes of heavier atoms, r²SCAN passed a check against 45 measured lines in semiconductors, with none in an oxide. It found no mode for one. Its harmonic values of the rest were 2.0% off on average and 9% at worst, and its changes between defects in one host were 8% off, with the right sign in 269 of the 270 that were over 3%. HSE06 was about 2% off, and PBEsol and RPBE 3 to 4% too low."], "members": [{"member": "Be_Si–O_i(0)", "note": "In r²SCAN it lies 15% above the host's phonon bands. The light atom with the largest share is Be (60%), which is nearest to O at 1.50 Å and C at 1.71 Å.", "r²SCAN": 1100.0, "HSE06": 1111.0, "PBEsol": 1074.0, "RPBE": 1076.0}, {"member": "Be_Si–F_i(0)", "note": "In r²SCAN it lies 5% above the host's phonon bands, but so near them that the longest longitudinal optical waves, which the cell lacks, may reach it. The light atom with the largest share is Be (44%), which is nearest to F at 1.52 Å and C at 1.70 Å.", "r²SCAN": 1006.0, "HSE06": 1014.0, "PBEsol": 945.0, "RPBE": 977.0}, {"member": "Be_Si–P_Si(0)", "note": "In r²SCAN it lies in the gap between the host's phonon bands, from 627 to 740 cm⁻¹. It's mostly a motion of the atoms about the light ones.", "r²SCAN": 720.0, "HSE06": 725.0}, {"member": "Be_Si–Sc_Si(-1)", "note": "In r²SCAN it lies in the gap between the host's phonon bands, from 627 to 740 cm⁻¹. It's mostly a motion of the atoms about the light ones. Its form may be metastable in r²SCAN. Its structure changed much as it was relaxed.", "r²SCAN": 702.0, "PBEsol": 692.0, "RPBE": 700.0}], "agreement": {"margin": 10.0, "all methods": {"on_each_member's_sign": {"agree": 4, "disagree": 0}, "on_each_pair's_order": {"agree": 5, "disagree": 0}}, "HSE06 against r²SCAN": {"on_each_member's_sign": {"agree": 3, "disagree": 0}, "on_each_pair's_order": {"agree": 3, "disagree": 0}, "mean_difference": 8.0, "mean_absolute_difference_as_percent_of_the_mean_size": 0.8, "mean_absolute_difference_in_changes_between_members_as_percent_of_their_mean_size": 1.6}, "PBEsol against r²SCAN": {"on_each_member's_sign": {"agree": 3, "disagree": 0}, "on_each_pair's_order": {"agree": 3, "disagree": 0}, "mean_difference": -32.3, "mean_absolute_difference_as_percent_of_the_mean_size": 3.5, "mean_absolute_difference_in_changes_between_members_as_percent_of_their_mean_size": 12.8}, "RPBE against r²SCAN": {"on_each_member's_sign": {"agree": 3, "disagree": 0}, "on_each_pair's_order": {"agree": 3, "disagree": 0}, "mean_difference": -18.3, "mean_absolute_difference_as_percent_of_the_mean_size": 2.0, "mean_absolute_difference_in_changes_between_members_as_percent_of_their_mean_size": 6.8}}}]}